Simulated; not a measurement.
{"material": "amorphous Si₄₃H₃₈C₁₉ at 2.251 g/cm³", "nominal_atomic_percent": {"C": 19.0, "H": 38.0, "Si": 43.0}, "how_its_cells_were_made": "Learned potentials (NEPs) cooled 6 melts of about 137 atoms (starting temperature 3300 K) at 7.1 K/ps, at the stated density. Of several coolings of each, the amorphous one of lowest energy was annealed by the learned potential PET-MAD. The amorphous ones were 1 from NEP89. VASP, in r²SCAN+rVV10 without spin, then relaxed each glass's atoms at 0 K. Springs hindered gas molecules from forming while it was hot. The density is an input. So fast a quench leaves far more dangling bonds than a real film has, and the composition may really crystallise or unmix.", "caution": "Some of these results are doubtful; see the notes after them.", "remarks": ["Some of these results are doubtful; see the notes after them."], "no_result": "Its thermal conductivity was to be calculated by the theory of Allen and Feldman, in r²SCAN+rVV10 by our DFT code. Our mean needs 3 amorphous cells with a value, and it had 1.", "notes_on_the_results": {"caution": ["Some or all of this glass's cells have partly unmixed, into domains about as wide as a cell. So the values can depend on the cell's size, and needn't be a uniform glass's."], "remarks": ["5 of the 6 melts ended with crystallites or stacked layers, and are left out.", "The cells together hold free molecules, which a real film might lose: 2 CH4."]}, "run_times": ["r²SCAN+rVV10 relaxation, perturbation theory and Allen–Feldman sums in our DFT code (137 atoms): 1,064 s on 16 vCPUs (AMD EPYC)."]}